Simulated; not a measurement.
{"property": "local vibrational modes of a defect", "host": "wurtzite AlN", "formula": "AlN", "defect": "O on a site of N paired with Zr on a site of Al", "symbol": "O_N–Zr_Al", "charge": "-1", "space_group_of_the_host": "P6_3mc", "series": ["Local modes of O on a site of N paired with another defect, in wurtzite AlN", "Local modes of O_N–Zr_Al in wurtzite AlN, by charge", "Local modes of O_N–Zr_Al(-1) across hosts"], "method": "Every value is calculated by DFT, and not measured, in the plane-wave PAW program VASP 6.6.1, and is in the meta-GGA r²SCAN unless it's under another method's name. The cell has 72 sites, on the lattice of r²SCAN in our DFT code, with one mean-value k-point, a cutoff of 500 eV and the PAW files Al, N_GW_new, O_GW_new and Zr_sv_GW. Its charge has a uniform background, and its forces no correction for that. Each run began with a rough one in PBEsol, from neutral atoms, whose mismatch in charge can set off a BRMIX warning there. The form and spin that it starts from were the lowest at this charge in HSE06, in a search of many sites, shapes and spins in our DFT code, on an earlier build, in which this charge is stable for some Fermi levels. That leaves out states whose carrier spreads into the host's bands. Such a search misses a lower form in about 4% of cases. r²SCAN relaxed that start, and moved the light atom (O#1) by ±0.02 Å along three axes. The other force constants began as the perfect supercell's in r²SCAN, with guessed springs for new bonds. Those that a local mode needs were then calculated, by further moves along it, until at least 95% of it lay along calculated moves. That analysis is by our own code. To compare methods, the screened hybrid HSE06 and the GGAs PBEsol and RPBE were each set to relax the defect in that cell, and to move one light atom there along its stiffest axis. All keep that one lattice. Each method's own would change its values. There is no dispersion term, spin–orbit coupling, temperature or zero-point expansion of the lattice.", "lab_check": "For modes of heavier atoms, r²SCAN passed a check against 45 measured lines in semiconductors, with none in an oxide. It found no mode for one. Its harmonic values of the rest were 2.0% off on average and 9% at worst, and its changes between defects in one host were 8% off, with the right sign in 269 of the 270 that were over 3%. HSE06 was about 2% off, and PBEsol and RPBE 3 to 4% too low. Over both H and heavier atoms, 45 isotope shifts were 4.6% off. Most of the measured lines were read in abstracts, reviews and tables, and no mode in a gap of the host's bands was among them.", "known_error": "In 95 defects in oxides, nitrides and other crystals with wide gaps, a cell of about twice this size changed local modes by 0.5% on average and 2.6% at most, but for one that relaxed otherwise. A 2×2×2 k-mesh changed those of about 120 defects by 0.2% on average and 3% at most. Harder PAW files at 950 eV changed 115 defects' modes by 0.5% on average and 7% at most. Moving every atom changed three defects' by at most 0.2%. A mode near a band's edge can count as local in one cell and not in another, and one can be missed if it's weakly localised, above all in a gap, or if it lies mostly on a displaced neighbour. Under 1,000 cm⁻¹ HSE06's values, which come from its forces, are now and then rough. ", "definitions": "A local mode here lies outside the perfect crystal's phonon bands (over 1% above their top, or in a gap and 2.5% clear of them), and has at least 30% of its kinetic energy on the light atoms and their neighbours. The defect's other atoms may have modes of their own, which are given apart, and only where they were calculated and lie over 2% above the bands. The point group is that of the atoms within about 3 Å of the defect, to 0.05 Å. Modes that it makes degenerate are given as one, at their mean, since the cell's shape and its k-points can split them, and can lower the point group too. Wavenumbers are harmonic unless they're called anharmonic, and are for each element's commonest isotope. Whether a mode shows in infrared absorption or Raman scattering isn't calculated. A light atom's force constants and own wavenumbers are with every other atom held, along its three principal axes, and aren't lines of a spectrum. Its quartiles are those of the wavenumbers among which its kinetic energy along that axis is shared once all atoms move. Inside the host's bands these are rough, since they rest mostly on the perfect crystal's force constants, and are no sharp lines. A small v is a vacancy.", "structure_in_r²SCAN": {"shape": "One Zr lies 0.40 Å from a 4-fold site of Al, with 1 O at 2.11 Å, 4 N at 2.11 to 2.79 Å and 1 Al at 2.70 Å. One O lies between the sites, with 3 Al at 1.78 to 1.96 Å and 1 Zr at 2.11 Å. A 4-fold site of N is empty, 1.63 Å from the Zr and 1.06 Å from the O. Those two atoms are 2.11 Å apart.", "point_group": "Cs", "atoms_Å": {"O#1": "0.000 0.000 0.000", "Al#2": "-1.363 -1.102 -0.297", "Al#3": "0.266 1.733 -0.294", "Al#4": "0.255 -0.141 1.937", "Zr#5": "1.705 -0.972 -0.772"}, "largest_force_left_eV/Å": 0.003}, "electrons_in_r²SCAN": {"net_spin_μB": 1, "moments_in_the_atoms'_spheres_μB": {"Zr#5": 0.32}, "least_gap_within_one_spin_at_the_k_point_eV": 1.53, "energies_of_other_net_spins_above_it_unrelaxed_eV": {"3 μB": 1.71}}, "top_of_the_host's_phonon_bands_in_r²SCAN": "898 cm⁻¹, from the force constants of a perfect cell of 160 sites. Those lack the long-range field of the longest longitudinal optical waves, which may lie higher, or in a gap. Without that field a gap among the optical bands can also close, and a mode in it then isn't listed.", "local_modes": "In r²SCAN none was found about O#1, whose motion is shared among the host's own modes, or only weakly localised.", "light_atoms_in_r²SCAN": [{"atom": "O#1", "neighbours_Å": {"Al#3": 1.778, "Al#2": 1.778, "Al#4": 1.958, "Zr#5": 2.108}, "principal_axes": [{"axis": "-0.50 -0.87 -0.01", "force_constant_eV/Å²": 30.4, "own_wavenumber_cm⁻¹": 719, "quartiles_cm⁻¹": [570, 810, 870]}, {"axis": "-0.71 0.41 0.58", "force_constant_eV/Å²": 19.8, "own_wavenumber_cm⁻¹": 580, "quartiles_cm⁻¹": [520, 550, 630]}, {"axis": "0.50 -0.30 0.81", "force_constant_eV/Å²": 11.9, "own_wavenumber_cm⁻¹": 450, "quartiles_cm⁻¹": [340, 400, 520]}]}], "own_wavenumber_of_O#1_along_its_stiffest_axis": {"by_method_cm⁻¹": {"r²SCAN": 719, "HSE06": 710, "PBEsol": 696, "RPBE": 704}, "methods'_range_as_%_of_their_mean": 3.3}, "bonds_by_method_Å": {"mean from O#1 to Al#3 and Al#2": {"r²SCAN": 1.778, "HSE06": 1.78, "PBEsol": 1.785, "RPBE": 1.784}}, "host_crystal": {"primitive_cell_Å": ["3.1071 0.0000 0.0000", "-1.5536 2.6908 0.0000", "0.0000 0.0000 4.9789"], "supercell_matrices": {"72 sites": [[-3, -1, -1], [3, 1, -1], [0, -3, 1]]}}, "run_times": ["r²SCAN relaxation, force constants and local modes, in VASP, in the small cell (72 atoms): 2,968 s on 16 vCPUs (Intel Xeon).", "HSE06 relaxation and displacements, in VASP, in the small cell (72 atoms): 1,047 s on 32 vCPUs (AMD EPYC).", "PBEsol relaxation and displacements, in VASP, in the small cell (72 atoms): 286 s on 16 vCPUs (AMD EPYC).", "RPBE relaxation and displacements, in VASP, in the small cell (72 atoms): 229 s on 16 vCPUs (AMD EPYC).", "r²SCAN single point at another spin, in VASP, in the small cell (72 atoms): 119 s on 16 vCPUs (AMD EPYC)."]}